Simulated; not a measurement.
{"series": "Adsorption of the compounds SiX4 on bare hexagonal La₂O₃(0001)", "what_changes": "the ligands", "about": "These values are gathered from the members' own records, and the series may have further members that aren't given here. A pair of members is compared in the methods that have both. The methods disagree on it if two put it in opposite orders, each by more than any stated margin, and it's otherwise too close to tell if one is within that margin. Signs are counted likewise. A percentage is null where the mean size is within the margin. Agreement between methods doesn't show that they're right.", "quantities": [{"quantity": "adsorption energy, in eV", "methods_and_checks": ["Plane-wave PAW DFT, with one adsorbate in a periodic slab's cell. A learned potential proposed the poses, r²SCAN+rVV10 relaxed the best, and the other functionals took its lowest structure, which they relaxed again on metals and left as it was elsewhere, so another form may be lower in them. Each value is for the lowest structure found in which the adsorbate stays whole, counted from the clean slab and the free adsorbate, and is negative for binding. A member that reacted in every start, or in effect in its lowest structure, is missing. Reactions weren't searched for and no barrier was calculated, so a member with no remark on a lower product may be only metastable too. Members can also differ in their cell, as each one's coverage shows, and unlike surfaces in their slab's thickness and in how fully they're ended."], "members": [{"member": "SiH4", "note": "0.8 per nm²; Si bonded to the surface's O at 1.81 Å; its class is unchecked against measurements", "r²SCAN+rVV10": -0.57, "rev-vdW-DF2": -0.35, "RPBE-D3": -0.16, "HSE06-D3": -0.8, "ωB97M-V": -0.56}, {"member": "SiF4", "note": "0.8 per nm²; Si bonded to the surface's O at 1.65 Å; its class is unchecked against measurements", "r²SCAN+rVV10": -1.97, "rev-vdW-DF2": -1.59, "RPBE-D3": -1.23, "HSE06-D3": -2.08, "ωB97M-V": -1.98}, {"member": "SiCl4", "note": "0.8 per nm²; Si bonded to the surface's O at 1.68 Å; the search also met a lower product of a reaction, at -2.82 eV in r²SCAN+rVV10; its class is unchecked against measurements", "r²SCAN+rVV10": -1.75, "rev-vdW-DF2": -1.45, "RPBE-D3": -1.15, "HSE06-D3": -2.22, "ωB97M-V": -1.76}, {"member": "SiMe4", "note": "0.8 per nm²; H partly bonded to the surface's La at 2.88 Å; its class is unchecked against measurements", "r²SCAN+rVV10": -0.48, "rev-vdW-DF2": -0.38, "RPBE-D3": -0.43, "HSE06-D3": -0.68, "ωB97M-V": -0.5}, {"member": "Si(OEt)4", "note": "0.8 per nm²; O bonded to the surface's La at 2.54 Å; its class is unchecked against measurements", "r²SCAN+rVV10": -2.45, "rev-vdW-DF2": -2.1, "RPBE-D3": -1.85, "HSE06-D3": -2.86, "ωB97M-V": -2.59}], "agreement": {"margin": 0.05, "all methods": {"on_each_member's_sign": {"agree": 5, "disagree": 0}, "on_each_pair's_order": {"agree": 8, "disagree": 2}}, "rev-vdW-DF2 against r²SCAN+rVV10": {"on_each_member's_sign": {"agree": 5, "disagree": 0}, "on_each_pair's_order": {"agree": 9, "disagree": 0, "too_close_to_tell": 1}, "mean_difference": 0.27, "mean_absolute_difference_as_percent_of_the_mean_size": 18.7, "mean_absolute_difference_in_changes_between_members_as_percent_of_their_mean_size": 12.9}, "RPBE-D3 against r²SCAN+rVV10": {"on_each_member's_sign": {"agree": 5, "disagree": 0}, "on_each_pair's_order": {"agree": 9, "disagree": 1}, "mean_difference": 0.48, "mean_absolute_difference_as_percent_of_the_mean_size": 33.2, "mean_absolute_difference_in_changes_between_members_as_percent_of_their_mean_size": 29.4}, "HSE06-D3 against r²SCAN+rVV10": {"on_each_member's_sign": {"agree": 5, "disagree": 0}, "on_each_pair's_order": {"agree": 9, "disagree": 1}, "mean_difference": -0.284, "mean_absolute_difference_as_percent_of_the_mean_size": 19.7, "mean_absolute_difference_in_changes_between_members_as_percent_of_their_mean_size": 17.4}, "ωB97M-V against r²SCAN+rVV10": {"on_each_member's_sign": {"agree": 5, "disagree": 0}, "on_each_pair's_order": {"agree": 10, "disagree": 0}, "mean_difference": -0.034, "mean_absolute_difference_as_percent_of_the_mean_size": 2.6, "mean_absolute_difference_in_changes_between_members_as_percent_of_their_mean_size": 5.8}}}]}